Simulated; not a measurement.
{"formula": "LiAc2RuO6", "space_group": "P2_1/c", "property": "altermagnetism and spin splitting", "method": {"name": "r²SCAN", "program": "dft", "known_error": "Its classing of a given order agreed with a second analysis for all 137 antiferromagnets in our tests, so it is as sure as the calculated order and structure."}, "notes": ["The values leave out spin–orbit coupling.", "The remaining notes are on the crystal's structure and ground state.", "The magnetic orders were compared without spin–orbit coupling, which is strong on Ru, and can change which is lowest.", "r²SCAN can choose the wrong magnetic order, or give one to a crystal that really has none."], "caution": "The crystal's structure or ground state is in some doubt; see the notes after the results.", "values": {"is_altermagnet": false, "largest_spin_moment_within_a_sphere_μB": 1.55, "best_other_order_less_best_altermagnet_meV_per_magnetic_atom": -2.2}, "structure": {"cell": {"a": 5.678, "b": 5.602, "c": 9.76, "beta": 125.5}, "sites": [["Li", "2a", 0, 0, 0], ["Ac", "4e", 0.2517, 0.0091, 0.7494], ["Ru", "2d", 0.5, 0, 0.5], ["O", "4e", 0.2031, 0.0027, 0.2582], ["O", "4e", 0.2773, 0.7322, 0.0291], ["O", "4e", 0.2992, 0.2453, 0.0291]], "relaxed_in": "r²SCAN", "starting_structure": "a guess, made by putting other elements into another crystal's structure, and relaxing or resizing it with learned potentials"}, "ground_state": {"method": "r²SCAN", "program": "dft", "energy_above_hull_meV_per_atom": 0, "magnetic_order": "antiferromagnetic"}, "notes_on_the_results": {"notes": ["In the calculated order, spins are opposed in all of the Ru–Ru pairs at 5.60 Å and in half at 5.63 Å. The real crystal's pattern can be another.", "It isn't an altermagnet, since a translation takes one spin's atoms to the other's, which makes the two spins' bands the same at every k-point. Of the orders that were searched, the best altermagnet lies 2.2 meV per Ru higher. That compares the best order of each sort on the structure and k-points of the search's rougher runs, and so leaves out what each gains by relaxing. The two oppose about the same shares of the near pairs of spins, so a list of orders by those shares may show them as one.", "The remaining notes are on the crystal's structure and ground state.", "In its magnetic order, a distortion shifts atoms by up to 0.01 Å, which is averaged out in the structure that is given.", "Without a U, the gap in r²SCAN of a compound with moments on an open d shell can be several times too narrow."]}}